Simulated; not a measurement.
{"formula": "NiZr6Br15", "space_group": "Im-3m", "property": "Bader charges", "method": {"name": "r²SCAN+rVV10, with Bader's analysis of the density", "program": "our DFT code", "known_error": "In our tests on over 100 crystals, our DFT code's and VASP's mean charges of an element differed by 0.01 e in the median, and by about 0.3 e at most, in perchlorates, where our DFT code's match a calculation with all the electrons."}, "notes": ["Sites are numbered by element in the order of the structure's list, and are given only where an element's atoms differ by 0.05 e or more.", "A Bader charge is not an oxidation state: in a salt it's usually smaller, and in an alloy it also counts how the atoms share the space.", "Our own script averages the atoms' charges, and gives any maximum of the density on a bond between two like atoms of a non-metal or metalloid to those atoms.", "Electrons between the atoms, as in an electride, count as an atom's unless the density has a maximum there.", "The remaining notes are on the crystal's structure and ground state.", "Without a U, r²SCAN+rVV10 can turn an insulating oxide or halide with moments into a metal.", "r²SCAN+rVV10 can give a metal moments that are too large, or that the real one lacks, and can choose the wrong order."], "structure": {"cell": {"a": 10.672}, "sites": [["Ni", "2a", 0, 0, 0], ["Zr", "12e", 0.2351, 0, 0], ["Br", "6b", 0, 0.5, 0.5], ["Br", "24h", 0, 0.2507, 0.2507]], "relaxed_in": "r²SCAN+rVV10", "starting_structure": "a guess, made by putting other elements into another crystal's structure, and relaxing or resizing it with learned potentials"}, "values": {"mean_charges_e": {"Ni": -2.22, "Zr": 1.94, "Br": -0.63}, "charges_of_unlike_sites_e": {"Br1": -0.67, "Br2": -0.61}, "mean_basin_volumes_Å3": {"Ni": 22.6, "Zr": 13.9, "Br": 33.5}}, "ground_state": {"method": "r²SCAN+rVV10", "program": "our DFT code", "energy_above_hull_meV_per_atom": 0, "magnetic_order": "ferromagnetic"}, "notes_on_the_results": {"notes": ["The remaining notes are on the crystal's structure and ground state.", "The ground state's Fermi level lies about 0.2 eV above a gap of about 0.8 eV, with 1 electron between them for every 22 atoms."]}, "run_times": {"this_property": ["Our DFT code, r²SCAN+rVV10 single point with Bader charges (22 atoms, 6×6×6 k-mesh, spin-polarised): 86 s on 16 vCPUs (Intel Xeon)."]}}